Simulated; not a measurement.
{"formula": "K2CrP2S7", "space_group": "C2/m", "property": "orbital make-up of the electronic states", "method": {"name": "r²SCAN+rVV10, with Löwdin's projections of the states", "program": "our DFT code", "known_error": "In our tests on 61 crystals, our DFT code and VASP agreed within 0.05 eV on a centre and 1 point on a share nine times in ten, but another choice of orbitals often changes a share by 10 to 60% of itself, and typically moves a centre by 0.1 eV, or by 0.3 for an early metal's d and 0.7 for a metal's p."}, "notes": ["Our DFT code projects the states on free atoms' orbitals, made orthogonal by Löwdin's method, and our own script averages over energy, so counts and shares are approximate.", "A shell's centre is the mean energy of the middle 80% of its filled states, over all its element's atoms, and its marks are the means around their 10% and 90% points. Its count includes its share of the bonds, so a formally empty shell has one too.", "Energies are from the valence-band top, and states are counted down to −17 eV. A shell may have gaps between its marks, so its centre is a mean and needn't be a level. Weight in a distant band can pull a mark far out, and the centre too.", "The shares of the highest filled and the lowest empty state are means over any states that are degenerate with them. Those within 0.3 eV can differ, since a flatter band nearby can outweigh that state.", "The rest of the states lies in shells that aren't named, such as most elements' outer s, or in no orbital, as between the atoms. Most metals' empty p shells aren't projected on, so their neighbours' counts and shares take in part of that weight.", "The remaining notes are on the crystal's structure and ground state.", "Without a U, the gap in r²SCAN+rVV10 of a compound with moments on an open d shell can be several times too narrow.", "r²SCAN+rVV10 can choose the wrong magnetic order, or give one to a crystal that really has none."], "values": {"filled_shells": {"K 3p": {"electrons_per_atom": 6.0, "centre_eV": -13.03, "lower_mark_eV": -13.3, "upper_mark_eV": -12.7}, "Cr 3d": {"electrons_per_atom": 4.7, "centre_eV": -2.11, "lower_mark_eV": -5.1, "upper_mark_eV": -0.7}, "P 3p": {"electrons_per_atom": 2.9, "centre_eV": null, "lower_mark_eV": null, "upper_mark_eV": -3.2}, "S 3p": {"electrons_per_atom": 4.6, "centre_eV": -2.51, "lower_mark_eV": -5.9, "upper_mark_eV": -0.6}}, "shares_within_0.3_eV_of_the_valence_band_top_percent": {"S 3p": 88, "Cr 3d": 8, "P 3p": 1, "the rest": 3}, "shares_within_0.3_eV_of_the_conduction_band_bottom_percent": {"Cr 3d": 53, "S 3p": 34, "P 3p": 4, "the rest": 10}, "shares_of_the_highest_filled_state_percent": {"S 3p": 96, "Cr 3d": 1, "P 3p": 1, "the rest": 2}, "shares_of_the_lowest_empty_state_percent": {"Cr 3d": 56, "S 3p": 31, "P 3p": 3, "the rest": 10}}, "structure": {"cell": {"a": 14.263, "b": 10.22, "c": 8.447, "beta": 109.52}, "sites": [["K", "8j", 0.1695, 0.2236, 0.6657], ["Cr", "4g", 0, 0.3221, 0], ["P", "4i", 0.0593, 0, 0.9409], ["P", "4i", 0.3916, 0, 0.6875], ["S", "4i", 0.0064, 0, 0.6925], ["S", "4i", 0.2658, 0, 0.4927], ["S", "4i", 0.3748, 0, 0.9286], ["S", "8j", 0.03, 0.3309, 0.2967], ["S", "8j", 0.136, 0.1676, 0.0387]], "relaxed_in": "r²SCAN+rVV10", "starting_structure": "a guess, made by putting other elements into another crystal's structure, and relaxing or resizing it with learned potentials"}, "ground_state": {"method": "r²SCAN+rVV10", "program": "our DFT code", "energy_above_hull_meV_per_atom": 0, "magnetic_order": "antiferromagnetic"}, "notes_on_the_results": {"notes": ["Part of P 3p lies far down, among the s bands, which pull its lower mark down to −13.2 eV, and can pull its centre too, which comes out at −7.50 eV, so neither is given as a value.", "The highest energy at which K 3p holds most of the states is −12.84 eV, with no empty range between that and the next filled states."]}, "run_times": {"this_property": ["Our DFT code, r²SCAN+rVV10 single point with density of states (48 atoms, 3×3×3 k-mesh, 210-point k-mesh for the density of states, spin-polarised): 7.8 min on 16 vCPUs (Intel Xeon)."]}}